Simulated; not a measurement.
{"material": "Pm-3m TbZn(100) on Pbca PdS₂(001)", "family": "metals on semiconductors and insulators", "design": {"substrate": "PdS2", "film": "TbZn", "fit": 1}, "method": "Our DFT code. r²SCAN+rVV10 with PAW at 480 eV and a dipole correction, on two stoichiometric slabs that meet at one interface, in vacuum. A metal's slab is about 12 Å thick, and another's about 18 to 22 Å, or less in the densest crystals. The learned potential PET-MAD, with D3, thins the strained film, relaxes each slab's far face, and searches the placings of a few stored endings. It moves a magnetic metal, and some other magnets, only as a whole, and those thin as a usual metal does. For up to three pairs of endings, DFT then relaxes up to 6 Å on each side of the interface, with the rest of the film rigid, and the same atoms of each slab alone. The values are those of the pair with the highest work of separation less the cost of its two cuts, which is the potential's less what the bare slabs gain in DFT. Band edges are the unstrained bulk crystals' in HSE06, plus spin–orbit shifts from r²SCAN in VASP where an element is as heavy as Cu (in a magnet, only with Se, Br, Te or I). They are lined up by the atoms' potentials in each slab's middle, and followed to the interface along any field there. Where a metal's carriers enter r²SCAN's own bands, they are read just behind the relaxed atoms. The crystals were relaxed once beforehand in VASP's r²SCAN+rVV10, and PET-MAD ranked their faces.", "check_against_measurements": {"summary": "The barriers were compared with published measurements on 249 pairs, whatever face was measured and with a pair's two barriers related by its measured gap, and were 0.45 eV off for electrons and 0.53 for holes (root mean square), with the largest misses on wide gaps. Their differences between two substrates under one metal beat predicting none, though for electrons only narrowly without the gaps of over 5 eV, but those between two metals on one substrate didn't: they were 0.44 eV off against 0.38, though 70% of those measured at 0.2 eV or more had the right sign. The works were compared with those of 62 pairs, mostly from liquid drops on ceramics or glass and then raised by 28% (the median by which the solid metals' calculated surface energies exceed their liquids' measured surface tensions), and were 0.76 J/m² too high on average, most of all on nitrides, SiC and diamond, and their differences were worse than predicting none (1.04 against 0.54 J/m²). The dipole is unchecked. Where two metals' barriers were calculated to differ by 0.65 eV or more, the measured difference was typically a third of that, so a ranking of metals is the calculation's, and may not hold in real contacts. The 25 electron barriers that were calculated at 0.6 eV or less, with 1.5 eV or more for holes, were 0.5 eV too low on average. About a fifth of the library was added after this comparison: most of its magnets, ordered alloys and semimetals, every crystal of over 24 atoms, and those with Pr, Nd or a noble gas. Eleven electron barriers with those metals, seven of them Cr's, were then 0.77 eV off, or 0.43 without Cr on BN, which was 2.2 eV too low. Three more were stopped unfinished.", "properties": {"electron barrier": {"bar": "missed, with an error in a change of substrate of 0.63 eV, against a bar of 0.40 and 1.31 for predicting no change", "least_change_taken_as_resolved": "0.65 eV"}, "hole barrier": {"bar": "missed, with an error in a change of substrate of 0.80 eV, against a bar of 0.40 and 1.71 for predicting no change", "least_change_taken_as_resolved": "0.8 eV"}}, "failed": {"a barrier's change between two metals on one substrate": "an error of 0.44 eV, against a bar of 0.40 and 0.38 for predicting no change", "work of separation": "an error in a change of 1.04 J/m², against a bar of 0.45 and 0.54 for predicting no change"}}, "known_limit": "Against measurements of liquid metals on crystals with a gap, this method's works of separation did worse than predicting no change. They are those of ideal, clean faces, and can be many times the measured ones, above all on diamond, SiC and nitrides. Where our DFT code holds a lanthanide's 4f shell in the core, it uses pslibrary's PAW files with an added f projector. That projector was set by agreement with VASP, so a repeat in VASP isn't wholly independent.", "no_result": "In the learned potential PET-MAD the two crystals' atoms mix at once, so the search found no abrupt interface.", "run_times": ["HSE06 band edges of a bulk crystal in our DFT code (12 atoms): 8 s on 16 vCPUs (AMD EPYC).", "r²SCAN+rVV10 potentials and edges of a bulk crystal in our DFT code (12 atoms): 5 s on 16 vCPUs (AMD EPYC)."]}